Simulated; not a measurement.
{"formula": "Eu3Ta2N6", "space_group": "I4/mmm", "property": "band gap", "method": {"name": "HSE06, without phonons or spin–orbit coupling", "program": "dft", "known_error": "In our tests HSE06 and r²SCAN disagreed on which magnets are half-metals, as on Co₂MnSi and Co₂FeSi, and we have no test of one spin's gap against measurement."}, "notes": ["HSE06 exaggerates a metal's splitting of the spins, and can make a half-metal of one that really has no such gap, or no moments.", "The calculation keeps the crystal's symmetry, so it could miss a gap that needs orbitals or charges to order, or atoms to pair.", "The remaining notes are on the crystal's structure and ground state.", "r²SCAN can make the volume of a compound of divalent Eu 5% too small.", "r²SCAN can choose the wrong magnetic order in a metal."], "caution": "Some of these results are doubtful; see the notes after them.", "values": {"band_gap_eV": 0.0, "gap_of_one_spin_eV": 0.94}, "structure": {"cell": {"a": 3.99, "c": 20.049}, "sites": [["Eu", "2a", 0, 0, 0], ["Eu", "4e", 0, 0, 0.1835], ["Ta", "4e", 0, 0, 0.3986], ["N", "4e", 0, 0, 0.3038], ["N", "8g", 0, 0.5, 0.0799]], "relaxed_in": "r²SCAN", "starting_structure": "a guess, made by putting other elements into another crystal's structure, and relaxing or resizing it with learned potentials"}, "ground_state": {"method": "r²SCAN", "program": "dft", "energy_above_hull_meV_per_atom": 0, "band_gap_eV": 0.0, "band_gap_with_spin_orbit_eV": 0.0, "magnetic_order": "ferromagnetic"}, "notes_on_the_results": {"notes": ["It is a half-metal in HSE06: the minority spin has a gap of 0.94 eV, with the Fermi level about 0.2 eV above the gap's lower edge.", "HSE06's state is the lower of two that were found with the d or f orbitals filled differently, by 30 meV per atom.", "In r²SCAN it is a half-metal too.", "The remaining notes are on the crystal's structure and ground state.", "Its Eu has a moment of about 6 μB, which marks it as trivalent, or nearly so. The real trivalent ion has no moment in its ground state, since its orbital moment, which is left out here, cancels its spin. r²SCAN also puts its one empty majority-spin 4f level at or just above the Fermi level, which closes any real gap or makes it far too narrow.", "r²SCAN puts europium's filled 4f states too high, which often closes a gap, and then makes its magnetic order unreliable. In that functional the crystal's electrons nearly fill whole bands, so the real one may well be a semiconductor.", "Spin–orbit coupling takes the ground state's density of states at the Fermi level from 0.71 to 0.87 per eV per atom. So large a change may come from a sharp peak, and is then unreliable."]}, "run_times": {"this_property": ["HSE06 single point with band energies, 2 runs (11 atoms, 147 k-points, bands at 12 k-points, spin-polarised): 14 to 17 min each on 16 vCPUs (Intel Xeon).", "PBEsol+U single point (11 atoms, 25 k-points, spin-polarised): 11 s on 4 vCPUs (Intel Xeon).", "PBEsol+U search for the lowest filling of the orbitals (11 atoms, 25 k-points, spin-polarised, light settings): 3.4 min on 4 vCPUs (Intel Xeon).", "PBEsol+U single point (11 atoms, 25 k-points, spin-polarised): 9 s on 4 vCPUs (Intel Xeon).", "Together these used 8.5 vCPU-hours."]}}